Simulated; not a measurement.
{"property": "segregation of a dopant, solute or vacancy to a planar fault", "host": "GaAs", "host_structure": "zinc-blende", "fault": "coherent twin boundary on (1 1 1)", "guest": "Bi on a site of As, neutral", "series": ["Guests on sites of As at the coherent twin boundary on (1 1 1) in zinc-blende GaAs"], "definition": "A segregation energy is that of the cell with the guest at a site, less that with it at the reference, 7.8 Å from the fault's middle. A negative one means that the fault binds the guest. The twin is a rotated one, which keeps the crystal's polarity. The record is for this charge alone, which needn't be the stable one.", "method": "r²SCAN in VASP 6.6.1, with plane waves and PAW, in a fixed periodic cell of 240 sites, in which the faults lie 16 Å apart and the guest 13.9 Å from its images. The learned potential PET-MAD, which knows no charge, relaxed 20 starts, with the guest or its neighbours pushed off each site. r²SCAN relaxed every atom, from each ideal site, shaken and without symmetry. It took the PAW files As, Ga and Bi_d, and our own optimiser moved the atoms. Any Bader charges are critic2's, on VASP's grid, and any moments are within the PAW spheres. The plane waves had a cutoff of 350 eV, with Gaussian smearing of 0.01 eV, and energies are taken to zero width. The k-mesh was 2×2×1, shifted off Γ. Each final structure was run with and without spin, unless it had closed shells and a gap of over 0.4 eV, and the lower state kept. HSE06 and PBEsol repeated the main sites as single points on r²SCAN's structures, at 350 and 350 eV. The structures were scaled by 1.002 for PBEsol, which brings the pure host to that functional's own volume. HSE06 began from r²SCAN's spin, at the one k-point (¼, ¼, ¼) and with a coarser grid for the orbitals, and its energies add r²SCAN's change from those to its own mesh and grid. There is no spin–orbit coupling, and no vibration or temperature. Neighbours are listed out to 3.00 Å, or to 1.22 times the nearest one's distance if that is more. The clean fault's and the perfect crystal's values are from smaller cells, with their own meshes and cutoffs.", "known_errors": "No segregation energy has been checked against a measurement. Wider or longer cells moved ten guests' energies by 0.003 eV (3%) on average, and at most by 0.019. A search with about three times the starts, and harder shakes, changed one of 32 cases drawn at random by over 0.01 eV: an interstitial H, by 0.08. None of those guests had a lone pair. Any checks and tests that are quoted were made in another program, our DFT code, on like cells. On 33 cases in semiconductors, the two programs' segregation energies differed on average by 0.005 eV (2%) in r²SCAN and 0.004 (2%) in HSE06, and at most by 0.04 of 1.5 eV.", "segregation_energy_on_the_site_nearest_the_fault's_middle_eV": {"r2SCAN": -0.03, "HSE06": -0.026, "PBEsol": -0.025}, "agreement": "The methods agree on the sign. They span 0.005, or 19% of their mean size.", "sites": [{"height_ang": 1.23, "segregation_energy_eV": {"r2SCAN": -0.03, "HSE06": -0.026, "PBEsol": -0.025}, "r2SCAN": {"without_the_guest": {"stacking": "hexagonal", "neighbours_ang": "3 Ga at 2.456, 1 Ga at 2.469"}, "neighbours_ang": "3 Ga at 2.640, 1 Ga at 2.653", "move_off_the_site_ang": 0.01, "bader_charge_e": -0.3, "gap_on_a_mesh_that_misses_the_band_edges_eV": 1.74}}, {"height_ang": -2.06, "segregation_energy_eV": {"r2SCAN": -0.006, "HSE06": -0.006, "PBEsol": -0.006}, "r2SCAN": {"without_the_guest": {"stacking": "cubic", "neighbours_ang": "4 Ga at 2.457"}, "neighbours_ang": "4 Ga at 2.640", "move_off_the_site_ang": 0.01, "bader_charge_e": -0.3, "gap_on_a_mesh_that_misses_the_band_edges_eV": 1.73}}, {"height_ang": 4.51, "segregation_energy_eV": {"r2SCAN": 0.001}, "r2SCAN": {"without_the_guest": {"stacking": "cubic", "neighbours_ang": "4 Ga at 2.455"}, "neighbours_ang": "4 Ga at 2.638", "move_off_the_site_ang": 0.0, "bader_charge_e": -0.3, "gap_on_a_mesh_that_misses_the_band_edges_eV": 1.75}}, {"height_ang": -5.33, "segregation_energy_eV": {"r2SCAN": 0.0}, "r2SCAN": {"without_the_guest": {"stacking": "cubic", "neighbours_ang": "4 Ga at 2.456"}, "neighbours_ang": "4 Ga at 2.638", "move_off_the_site_ang": 0.0, "bader_charge_e": -0.3, "gap_on_a_mesh_that_misses_the_band_edges_eV": 1.75}}, {"height_ang": 7.78, "role": "the reference", "stands_at_eV": 0.0, "r2SCAN": {"without_the_guest": {"stacking": "cubic", "neighbours_ang": "4 Ga at 2.456"}, "neighbours_ang": "4 Ga at 2.639", "move_off_the_site_ang": 0.0, "bader_charge_e": -0.3, "gap_on_a_mesh_that_misses_the_band_edges_eV": 1.76}}], "change_in_the_fault's_energy_for_each_percent_of_those_sites_mJ_per_m2": {"about": "It's an estimate for dilute guests spread at random, with no segregation. One part sums the energies on the 3 atomic planes of As nearest the fault, and is uncertain by about 0.2, from the reference alone. The other is from the fault's own stress, as each per cent changes the lattice by +0.113%, taken as alike along all axes.", "r2SCAN": 0.0, "its_parts": {"from_the_sites": -0.4, "from_the_lattice": 0.4}}, "relaxation_volume_at_the_reference_from_the_cell's_pressure_r2SCAN_ang3": 15.4, "clean_fault_r2SCAN": {"energy_mJ_per_m2": 24.1, "expansion_along_the_normal_ang": 0.014, "volume_for_each_site_ang3": 22.83}, "perfect_crystal_r2SCAN": {"space_group": "F-43m (216)", "unstrained_cell_to_which_the_indices_refer": {"a_ang": 5.672, "b_ang": 5.672, "c_ang": 5.672, "alpha": 90.0, "beta": 90.0, "gamma": 90.0}, "bulk_modulus_at_fixed_shape_and_sites_GPa": 74, "unstrained_gap_on_its_own_denser_mesh_eV": 0.98}, "structures_r2SCAN": {"about": "The atoms are those nearest the guest, in Å from it, with z along the fault's normal.", "cell_ang": [[12.032, -6.947, 0.0], [0.0, 13.893, 0.0], [0.0, 0.0, 32.775]], "at_a_height_of_1.23_ang": ["Bi 0.000 0.000 0.000", "Ga 2.152 1.243 0.890", "Ga -0.001 -2.485 0.890", "Ga -2.154 1.243 0.890", "Ga 0.000 0.001 -2.653", "As 4.060 0.006 0.006", "As 2.025 -3.519 0.006", "As 2.034 3.515 0.006", "As -2.026 -3.519 0.006", "As -2.036 3.514 0.006", "As -4.062 0.006 0.006", "As 0.000 -2.347 3.327", "As 2.033 1.175 3.327", "As -2.033 1.175 3.327", "As 0.001 -2.344 -3.338", "As 2.031 1.173 -3.339", "As -2.030 1.173 -3.339"], "at_the_reference": ["Bi 0.000 0.000 0.000", "Ga 2.152 1.243 0.886", "Ga 0.000 -2.485 0.885", "Ga -2.152 1.243 0.886", "Ga 0.001 0.000 -2.641", "As 4.060 0.003 0.004", "As -2.028 -3.517 0.004", "As 2.028 -3.517 0.004", "As 2.033 3.516 0.004", "As -4.061 0.003 0.004", "As -2.033 3.515 0.004", "As -2.031 -1.172 -3.318", "As 2.033 -1.172 -3.318", "As 0.001 2.347 -3.318", "As 0.000 -2.347 3.324", "As 2.034 1.174 3.325", "As -2.034 1.175 3.324"]}, "run_times": ["r²SCAN relaxation of the perfect crystal, in VASP (2 atoms): 119 s on 16 vCPUs (AMD EPYC).", "r²SCAN relaxation of a fault, with single points of it and of the perfect crystal, in VASP (20 atoms): 1,407 s on 32 vCPUs (AMD EPYC).", "a search of a guest's sites and forms on the learned potential PET-MAD (240 atoms): 101 s on 16 vCPUs (AMD EPYC).", "r²SCAN runs of the wide cell without a guest, in VASP, 2 runs (240 atoms): 1,143 to 3,618 s each on 32 vCPUs (AMD EPYC).", "r²SCAN relaxation and single point of a guest at one site, in VASP, 5 runs (240 atoms): 1,935 to 3,784 s each on 32 vCPUs (AMD EPYC, Intel Xeon).", "HSE06 single points on r²SCAN's structures, in VASP, 3 runs (240 atoms): 3,607 to 6,203 s each on 32 vCPUs (AMD EPYC, Intel Xeon).", "PBEsol search for the perfect crystal's volume, in VASP (2 atoms): 22 s on 16 vCPUs (Intel Xeon).", "PBEsol single points on r²SCAN's structures, in VASP, 3 runs (240 atoms): 375 to 640 s each on 32 vCPUs (AMD EPYC)."]}